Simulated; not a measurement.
{"material": "I4/mmm Sr₄As₂O(001) on R-3c IrF₃(10-11)", "family": "junctions of semiconductors and insulators", "design": {"substrate": "IrF3", "film": "Sr4As2O", "fit": 1}, "method": "One abrupt interface between two stoichiometric slabs in vacuum, at 0 K, with the film strained to the substrate. Indices are on the axes of each space group's standard setting. Each crystal was relaxed beforehand in r²SCAN+rVV10 in VASP. The learned potential PET-MAD ranked its faces and endings, and with D3 chose the arrangement, and but for magnetic metals and some other magnets set the film's thinning and inner displacements and each slab's far face, which DFT holds as they are. r²SCAN+rVV10 in our DFT code (PAW, 480 eV, dipole correction) relaxed up to 6 Å on each side of the interface, and the same atoms of each slab alone, for up to three pairs of endings. The values are those of the pair with the highest work of separation less the cost of its two cuts, which is the potential's less what the bare slabs gain in DFT. Band edges are those of the unstrained bulk crystals in HSE06, plus any spin–orbit shift from r²SCAN in VASP, lined up by the atoms' potentials in each slab's middle, and followed to the interface along any field there.", "check_against_measurements": {"summary": "The valence offsets were compared with published measurements on 103 pairs, whatever face was measured, and the conduction offsets on 40, many of them derived from measured gaps. They were 0.91 and 0.93 eV off (root mean square). Half of the valence offsets were within 0.38 eV, but 19 missed by over 1 eV, and the worst by 3.9 eV. Sorted afterwards, those with a face that is said to be made neutral by a partly filled plane, or with a warning of a field, did no better than predicting no change, and those with a gap of over 6 eV were about 1.2 eV off. The work and the dipole are unchecked. About a fifth of the library was added after this comparison: most of its magnets, ordered alloys and semimetals, every crystal of over 24 atoms, and those with Pr, Nd or a noble gas.", "properties": {"valence offset": {"bar": "missed, with a mean error in a change of 0.92 eV, against a bar of 0.35 and 1.76 for predicting no change", "least_change_taken_as_resolved": "0.95 eV"}, "conduction offset": {"bar": "missed, with a mean error in a change of 0.70 eV, against a bar of 0.35 and 1.42 for predicting no change", "least_change_taken_as_resolved": "0.95 eV"}}}, "known_limit": "Our DFT code often warns that a k-mesh, which is shifted off Γ, lacks the crystal's symmetry. For 107 bulk crystals with that warning, the HSE06 gaps were within 0.1 eV of VASP's. Its effect on the slabs is untested.", "warnings": ["Nothing tests how far the two crystals would react in time, or whether this interface could be grown. Other faces, endings or oxygen contents can give very different values."], "caution": "Some of these results are doubtful; see the notes after them.", "substrate": {"formula": "IrF3", "space_group": "R-3c", "lattice_lengths_A": [4.888, 4.888, 13.604], "face": "(10-11)", "cells_in_the_ending": 2, "outer_planes_before_relaxing": "IrF₂, F₂ at 1.0 Å, Ir₂F₂ at 1.9 Å, F₂ at 2.3 Å", "on_the_relaxed_bare_face": "each element's outermost atom lies at a depth of 0.0 Å for F and 1.2 Å for Ir", "hse06_gap_eV": 3.23, "r2scan_rvv10_gap_without_spin_orbit_coupling_eV": 1.74, "spin_orbit_coupling_included": true, "bare_ionisation_energy_eV": 8.13, "bare_electron_affinity_eV": 4.9}, "film": {"formula": "Sr4As2O", "space_group": "I4/mmm", "lattice_lengths_A": [4.839, 4.839, 16.302], "face": "(001)", "cells_in_the_ending": 1, "outer_planes_before_relaxing": "Sr, As at 0.6 Å, Sr₂O at 2.8 Å", "on_the_relaxed_bare_face": "each element's outermost atom lies at a depth of 0.0 Å for Sr, 0.5 Å for As and 2.6 Å for O", "note": "The lattice lengths are the unstrained crystal's, and the bare levels the strained film's.", "hse06_gap_eV": 1.75, "r2scan_rvv10_gap_without_spin_orbit_coupling_eV": 1.52, "spin_orbit_coupling_included": true, "bare_ionisation_energy_eV": 3.71, "bare_electron_affinity_eV": 1.96}, "fit": "2 cells of Sr₄As₂O(001) on 2 of IrF₃(10-11), with [010] along [1-210], in 46.4 Å² and 114 atoms; the film is strained by +1.0% and −1.9% in the plane and +0.4% along its normal", "values": {"valence_offset_eV": 1.84, "conduction_offset_eV": 0.36, "work_of_separation_J_per_m2": 2.93, "shortest_distance_across_A": 2.18, "interface_dipole_eV": -2.58, "alignment": "staggered (type II), with the lower conduction edge in IrF₃ and the higher valence edge in Sr₄As₂O"}, "standard_errors": {"valence_offset_eV": 0.09, "conduction_offset_eV": 0.09, "interface_dipole_eV": 0.09}, "definitions": {"valence_offset_eV": "The film's valence edge less the substrate's.", "conduction_offset_eV": "The film's conduction edge less the substrate's.", "work_of_separation_J_per_m2": "The energy to part the interface into two relaxed slabs, with the film still strained.", "shortest_distance_across_A": "The shortest distance between an atom of the substrate and one of the film.", "interface_dipole_eV": "How far joining raises the film's levels against the substrate's, from where a common vacuum level puts them.", "standard_errors": "Rough allowances for tied endings, a field in a slab, charge in r²SCAN's bands or a semimetal's gap on the k-mesh. They aren't statistical, and leave out the method's own error."}, "search": ["the learned potential PET-MAD, with D3's dispersion, relaxed 32 placings, and has a work of separation of 2.73 J/m² for this one", "IrF₃(10-11) is made neutral by a partly filled outer plane, and ends, before relaxing and in 2 cells of its face, in IrF₂, F₂ at 1.0 Å, Ir₂F₂ at 1.9 Å, F₂ at 2.3 Å", "Sr₄As₂O ends, before relaxing and in one cell of its face, in Sr, As at 0.6 Å, Sr₂O at 2.8 Å"], "other_endings": [], "bonding": "shortest distance across 2.18 Å (As–Ir, the film's atom first); contacts within 1.17 times their covalent radii and 0.7 Å of both atoms' shortest: As–Ir 2.2 per nm² at 2.18 Å, Sr–F 23.7 per nm² at 2.39–2.82 Å", "structure": {"cell_A": [[4.888, 0.0, 0.0], [0.0, 9.498, 0.0], [0.0, 0.0, 56.0]], "symbols": "Ir F F F F F F Ir Ir F F F F F F Ir Ir F F F F F F Ir Ir F F F F F F Ir Ir F F F F F F Ir Ir F F F F F F Ir Ir F F F F F F Ir Ir F F F F F F Ir Ir F F F F F F Ir Sr As Sr Sr O As Sr Sr As Sr Sr O As Sr Sr As Sr Sr O As Sr Sr As Sr Sr O As Sr Sr As Sr Sr O As Sr Sr As Sr Sr O As Sr", "substrate_atoms": 72, "positions_from_the_learned_potential_A": [[0.39, 2.33, 7.89], [1.5, 0.59, 7.65], [3.88, 5.1, 7.52], [1.59, 3.02, 6.65], [3.3, 7.98, 8.12], [4.07, 1.03, 8.85], [1.37, 5.31, 8.51], [4.78, 4.27, 8.91], [2.49, 9.3, 9.19], [3.02, 3.44, 9.45], [0.91, 8.11, 9.5], [1.55, 1.19, 10.33], [4.14, 5.95, 10.17], [0.73, 3.78, 10.71], [3.31, 8.57, 10.86], [2.38, 2.75, 11.22], [0.04, 7.45, 11.19], [4.06, 1.67, 11.55], [1.69, 6.35, 11.5], [3.28, 4.25, 12.19], [0.88, 8.96, 12.25], [1.65, 2.07, 12.94], [4.1, 6.82, 12.94], [2.44, 5.72, 13.24], [4.89, 0.98, 13.24], [0.79, 4.63, 13.53], [3.23, 9.38, 13.53], [4.02, 2.48, 14.25], [1.58, 7.23, 14.25], [3.23, 5.07, 14.96], [0.79, 0.33, 14.96], [4.89, 3.98, 15.26], [2.44, 8.73, 15.26], [1.65, 2.88, 15.55], [4.1, 7.63, 15.55], [0.87, 5.48, 16.27], [3.31, 0.73, 16.27], [4.1, 3.33, 16.98], [1.65, 8.08, 16.98], [4.89, 6.98, 17.28], [2.44, 2.23, 17.28], [3.23, 5.89, 17.57], [0.79, 1.14, 17.57], [1.58, 3.74, 18.29], [4.02, 8.48, 18.29], [0.79, 6.33, 19.0], [3.23, 1.58, 19.0], [2.44, 5.24, 19.3], [4.89, 0.49, 19.3], [4.1, 4.14, 19.59], [1.65, 8.89, 19.59], [3.29, 6.75, 20.3], [0.87, 1.97, 20.33], [1.67, 4.58, 21.03], [4.09, 9.33, 21.03], [2.42, 8.23, 21.33], [0.01, 3.49, 21.32], [0.82, 7.08, 21.74], [3.27, 2.37, 21.66], [4.06, 4.99, 22.34], [1.62, 0.2, 22.48], [3.21, 7.55, 23.06], [0.82, 2.83, 23.04], [4.88, 6.44, 23.48], [2.49, 1.77, 23.41], [1.56, 5.39, 24.09], [4.02, 0.72, 24.21], [0.55, 7.91, 24.75], [3.3, 3.3, 24.43], [3.9, 5.94, 25.17], [1.71, 1.15, 25.14], [2.31, 4.65, 26.0], [4.56, 6.94, 49.35], [2.11, 4.55, 48.81], [2.12, 6.93, 46.62], [4.56, 4.56, 46.6], [4.56, 6.93, 46.75], [2.12, 4.56, 44.34], [4.56, 2.18, 43.73], [2.12, 4.56, 41.22], [4.56, 6.93, 40.62], [4.56, 4.56, 38.39], [2.12, 6.93, 38.39], [2.12, 4.56, 38.39], [4.56, 6.93, 36.16], [2.12, 4.56, 35.55], [4.56, 6.93, 33.04], [2.12, 4.56, 32.43], [2.12, 7.07, 30.13], [4.52, 4.55, 30.23], [4.57, 6.94, 30.5], [1.92, 4.06, 28.06], [4.68, 2.19, 26.17], [4.56, 2.19, 49.35], [2.11, 9.3, 48.81], [2.12, 2.18, 46.62], [4.56, 9.31, 46.6], [4.56, 2.18, 46.75], [2.12, 9.31, 44.34], [4.56, 6.93, 43.73], [2.12, 9.31, 41.22], [4.56, 2.18, 40.62], [4.56, 9.31, 38.39], [2.12, 2.18, 38.39], [2.12, 9.31, 38.39], [4.56, 2.18, 36.16], [2.12, 9.31, 35.55], [4.56, 2.18, 33.04], [2.12, 9.31, 32.43], [2.12, 2.1, 30.44], [4.6, 9.37, 29.94], [4.57, 2.2, 30.66], [2.2, 0.19, 28.05], [2.82, 8.29, 25.37]], "relaxed_positions_A": [[0.39, 2.33, 7.89], [1.5, 0.59, 7.65], [3.88, 5.1, 7.52], [1.59, 3.02, 6.65], [3.3, 7.98, 8.12], [4.07, 1.03, 8.85], [1.37, 5.31, 8.51], [4.78, 4.27, 8.91], [2.49, 9.3, 9.19], [3.02, 3.44, 9.45], [0.91, 8.11, 9.5], [1.55, 1.19, 10.33], [4.14, 5.95, 10.17], [0.73, 3.78, 10.71], [3.31, 8.57, 10.86], [2.38, 2.75, 11.22], [0.04, 7.45, 11.19], [4.06, 1.67, 11.55], [1.69, 6.35, 11.5], [3.28, 4.25, 12.19], [0.88, 8.96, 12.25], [1.65, 2.07, 12.94], [4.1, 6.82, 12.94], [2.44, 5.72, 13.24], [4.89, 0.98, 13.24], [0.79, 4.63, 13.53], [3.23, 9.38, 13.53], [4.02, 2.48, 14.25], [1.58, 7.23, 14.25], [3.23, 5.07, 14.96], [0.79, 0.33, 14.96], [4.89, 3.98, 15.26], [2.44, 8.73, 15.26], [1.65, 2.88, 15.55], [4.1, 7.63, 15.55], [0.87, 5.48, 16.27], [3.31, 0.73, 16.27], [4.1, 3.33, 16.98], [1.65, 8.08, 16.98], [4.89, 6.98, 17.28], [2.44, 2.23, 17.28], [3.23, 5.89, 17.57], [0.79, 1.14, 17.57], [1.58, 3.74, 18.29], [4.02, 8.48, 18.29], [0.79, 6.33, 19.0], [3.23, 1.58, 19.0], [2.44, 5.24, 19.3], [4.89, 0.49, 19.3], [4.1, 4.14, 19.59], [1.65, 8.89, 19.59], [3.31, 6.73, 20.32], [0.85, 2.02, 20.31], [1.67, 4.61, 21.04], [4.06, 9.32, 21.01], [2.42, 8.22, 21.32], [0.0, 3.53, 21.32], [0.83, 7.04, 21.79], [3.26, 2.39, 21.58], [4.07, 5.03, 22.42], [1.58, 0.22, 22.35], [3.23, 7.61, 23.06], [0.84, 2.86, 23.02], [4.88, 6.5, 23.55], [2.52, 1.74, 23.32], [1.42, 5.37, 24.29], [4.1, 0.69, 23.86], [0.72, 7.96, 24.74], [3.3, 3.19, 24.41], [3.87, 6.22, 25.31], [1.71, 1.13, 25.06], [3.12, 4.84, 26.78], [6.06, 7.09, 49.56], [3.62, 4.71, 49.02], [3.62, 7.09, 46.83], [6.06, 4.71, 46.8], [6.06, 7.09, 46.95], [3.62, 4.71, 44.55], [6.06, 2.34, 43.94], [3.62, 4.71, 41.43], [6.06, 7.09, 40.82], [6.06, 4.71, 38.59], [3.62, 7.09, 38.59], [3.62, 4.71, 38.59], [6.06, 7.09, 36.36], [3.62, 4.71, 35.76], [6.06, 7.09, 33.25], [3.62, 4.71, 32.64], [3.61, 7.14, 30.55], [6.05, 4.66, 29.96], [6.05, 7.12, 30.55], [3.49, 3.25, 28.23], [5.58, 3.32, 25.46], [6.06, 2.35, 49.56], [3.62, 9.46, 49.02], [3.62, 2.34, 46.83], [6.06, 9.46, 46.8], [6.06, 2.34, 46.95], [3.62, 9.46, 44.55], [6.06, 7.09, 43.94], [3.62, 9.46, 41.43], [6.06, 2.34, 40.82], [6.06, 9.46, 38.59], [3.62, 2.34, 38.59], [3.62, 9.46, 38.59], [6.06, 2.34, 36.36], [3.62, 9.46, 35.76], [6.06, 2.34, 33.25], [3.62, 9.46, 32.64], [3.64, 2.29, 30.93], [6.08, 9.61, 30.01], [6.08, 2.39, 30.82], [3.65, 0.83, 27.99], [3.07, 8.63, 25.34]], "largest_force_eV_per_A": 0.03}, "notes_on_the_results": {"warnings": ["The slab of IrF₃ carries a field, by which its levels are put 0.45 eV lower at the interface than in its middle. The values are less sure for that.", "Alone, the slab of IrF₃ has states deep in its gap, as a face that isn't fully reconstructed does. Its bare levels, the dipole and the work may therefore be far from a real surface's, and so may the line-up where the crystals hardly bond.", "The slab of Sr₄As₂O carries a field, by which its levels are put 0.39 eV higher at the interface than in its middle. The values are less sure for that.", "The joined cell has rearranged, moving an atom of Ir in IrF₃ by 1.6 Å and an atom of Sr in Sr₄As₂O by 4.0 Å, and another search could end elsewhere.", "The crystals have begun to react or mix, and the values include that. These atoms have lost at least half of their shortest bonds to their own crystal, and are bonded to the other: 1 F of IrF₃ (from Ir to Sr), 1 Ir of IrF₃ (from F to As) and 2 Sr of Sr₄As₂O (from O to F).", "Alone, the slab of IrF₃ has rearranged, moving an atom of F by 1.9 Å. Its bare levels are that slab's, and the work is measured against it."]}, "run_times": ["structure search with the learned potential PET-MAD and D3 (114 atoms): 393 s on 16 vCPUs (Intel Xeon).", "r²SCAN+rVV10 potentials and edges of a bulk crystal in our DFT code, 2 runs (7 to 8 atoms): 5 to 9 s each on 16 vCPUs (AMD EPYC, Intel Xeon).", "HSE06 band edges of a bulk crystal in our DFT code, 2 runs (7 to 8 atoms): 8 to 9 s each on 16 vCPUs (AMD EPYC).", "r²SCAN+rVV10 relaxation of a slab in our DFT code, 4 runs (42 to 114 atoms): 48 to 1,247 s each on 16 vCPUs (AMD EPYC, Intel Xeon).", "r²SCAN+rVV10 single point of a slab in our DFT code, 3 runs (42 to 114 atoms): 21 to 168 s each on 16 vCPUs (AMD EPYC)."]}